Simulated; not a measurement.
{"formula": "Mn2Co5Ga3", "space_group": "R-3m", "property": "Bader charges", "method": {"name": "r²SCAN, with Bader's analysis of the density", "program": "our DFT code", "known_error": "In our tests on over 100 crystals, our DFT code's and VASP's mean charges of an element differed by 0.01 e in the median, and by about 0.3 e at most, in perchlorates, where our DFT code's match a calculation with all the electrons."}, "notes": ["Sites are numbered by element in the order of the structure's list, and are given only where an element's atoms differ by 0.05 e or more.", "A Bader charge is not an oxidation state: in a salt it's usually smaller, and in an alloy it also counts how the atoms share the space.", "Our own script averages the atoms' charges, and gives any maximum of the density on a bond between two like atoms of a non-metal or metalloid to those atoms.", "Electrons between the atoms, as in an electride, count as an atom's unless the density has a maximum there.", "The remaining notes are on the crystal's structure and ground state.", "r²SCAN can give a metal moments that are too large, or that the real one lacks, and can choose the wrong order."], "caution": "The crystal's structure or ground state is in some doubt; see the notes after the results.", "structure": {"cell": {"a": 4.031, "c": 49.506}, "sites": [["Mn", "6c", 0, 0, 0.0996], ["Mn", "6c", 0, 0, 0.2989], ["Co", "6c", 0, 0, 0.0497], ["Co", "6c", 0, 0, 0.1505], ["Co", "6c", 0, 0, 0.25], ["Co", "6c", 0, 0, 0.3492], ["Co", "6c", 0, 0, 0.4509], ["Ga", "3a", 0, 0, 0], ["Ga", "3b", 0, 0, 0.5], ["Ga", "6c", 0, 0, 0.2015], ["Ga", "6c", 0, 0, 0.4002]], "relaxed_in": "r²SCAN", "starting_structure": "a guess, made by putting other elements into another crystal's structure, and relaxing or resizing it with learned potentials"}, "values": {"mean_charges_e": {"Mn": 0.54, "Co": -0.36, "Ga": 0.23}, "charges_of_unlike_sites_e": {"Co1": -0.36, "Co2": -0.33, "Co3": -0.39, "Co4": -0.35, "Co5": -0.36, "Ga1": 0.17, "Ga2": 0.3, "Ga3": 0.25, "Ga4": 0.23}, "mean_basin_volumes_Å3": {"Mn": 10.4, "Co": 12.1, "Ga": 11.6}}, "ground_state": {"method": "r²SCAN", "program": "our DFT code", "energy_above_hull_meV_per_atom": 0, "magnetic_order": "antiferromagnetic", "kind_of_order_is_decided_in_this_method": false}, "notes_on_the_results": {"notes": ["The remaining notes are on the crystal's structure and ground state.", "The magnetic order is undecided, since the lowest states are too close to rank with confidence."]}, "run_times": {"this_property": ["Our DFT code, r²SCAN single point with Bader charges (20 atoms, 512 k-points, spin-polarised): 3.6 min on 16 vCPUs (AMD EPYC)."]}}